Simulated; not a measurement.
{"formula": "GaGeAt", "space_group": "Cmcm", "property": "orbital make-up of the electronic states", "method": {"name": "r²SCAN+rVV10, with Löwdin's projections of the states", "program": "our DFT code", "known_error": "In our tests on 61 crystals, our DFT code and VASP agreed within 0.05 eV on a centre and 1 point on a share nine times in ten, but another choice of orbitals often changes a share by 10 to 60% of itself, and typically moves a centre by 0.1 eV, or by 0.3 for an early metal's d and 0.7 for a metal's p."}, "notes": ["Our DFT code projects the states on free atoms' orbitals, made orthogonal by Löwdin's method, and our own script averages over energy, so counts and shares are approximate.", "A shell's centre is the mean energy of the middle 80% of its filled states, over all its element's atoms, and its marks are the means around their 10% and 90% points. Its count includes its share of the bonds, so a formally empty shell has one too.", "Energies are from the valence-band top, and states are counted down to −17 eV. A shell may have gaps between its marks, so its centre is a mean and needn't be a level. Weight in a distant band can pull a mark far out, and the centre too.", "The shares of the highest filled and the lowest empty state are means over any states that are degenerate with them. Those within 0.3 eV can differ, since a flatter band nearby can outweigh that state.", "The rest of the states lies in shells that aren't named, such as most elements' outer s, or in no orbital, as between the atoms.", "These states are calculated without spin–orbit coupling, which would split At 6p, and could mix or swap the make-up of the band edges.", "The remaining notes are on the crystal's structure and ground state.", "Nearly all the compounds of At from which the hull is built are copies of like elements' compounds, so a missing competing phase is likelier than usual.", "Spin–orbit coupling, left out unless a result names it, is strong in At. In our r²SCAN tests it raised four astatides' formation energies by 0.2 eV per At atom, lowered KAtF₄'s by as much, and narrowed the astatides' gaps by up to 0.9 eV.", "The ground state's two gaps alone don't show whether spin–orbit coupling has inverted the bands."], "caution": "The crystal's structure or ground state is in some doubt; see the notes after the results.", "structure": {"cell": {"a": 4.273, "b": 21.434, "c": 4.077}, "sites": [["Ga", "4c", 0, 0.0885, 0.25], ["Ge", "4c", 0, 0.5333, 0.25], ["At", "4c", 0, 0.8215, 0.25]], "relaxed_in": "r²SCAN+rVV10", "starting_structure": "a guess, made by putting other elements into another crystal's structure, with its cell estimated from like compounds, by learned potentials and a fit to DFT's volumes"}, "values": {"filled_shells": {"Ga 4s": {"electrons_per_atom": 1.2, "centre_eV": -7.07, "lower_mark_eV": -10.8, "upper_mark_eV": -3.0}, "Ga 4p": {"electrons_per_atom": 1.8, "centre_eV": -4.74, "lower_mark_eV": -13.0, "upper_mark_eV": -1.8}, "Ge 4s": {"electrons_per_atom": 1.3, "centre_eV": -9.23, "lower_mark_eV": -11.4, "upper_mark_eV": -5.1}, "Ge 4p": {"electrons_per_atom": 2.8, "centre_eV": -3.51, "lower_mark_eV": -8.2, "upper_mark_eV": -1.5}, "At 6p": {"electrons_per_atom": 5.0, "centre_eV": -3.39, "lower_mark_eV": -5.7, "upper_mark_eV": -1.9}}, "shares_within_0.3_eV_of_the_valence_band_top_percent": {"Ge 4p": 40, "Ga 4p": 34, "At 6p": 23, "Ga 4s": 2, "Ge 4s": 1, "the rest": 1}, "shares_within_0.3_eV_of_the_conduction_band_bottom_percent": {"Ga 4s": 26, "Ge 4s": 22, "Ga 4p": 19, "At 6p": 18, "Ge 4p": 7, "the rest": 8}, "shares_of_the_highest_filled_state_percent": {"Ge 4p": 40, "Ga 4p": 34, "At 6p": 25, "the rest": 1}, "shares_of_the_lowest_empty_state_percent": {"Ga 4s": 29, "Ge 4s": 26, "At 6p": 18, "Ga 4p": 16, "Ge 4p": 2, "the rest": 10}}, "ground_state": {"method": "r²SCAN+rVV10", "program": "our DFT code", "energy_above_hull_meV_per_atom": 0, "magnetic_order": "none"}, "notes_on_the_results": {"notes": ["The remaining notes are on the crystal's structure and ground state.", "In r²SCAN+rVV10, a gap as narrow as this crystal's is often half the real one, or less."]}, "run_times": {"this_property": ["Our DFT code, r²SCAN+rVV10 single point with density of states (6 atoms, 7×7×7 k-mesh, 2,366-point k-mesh for the density of states): 57 s on 16 vCPUs (Intel Xeon)."]}}